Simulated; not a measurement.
{"film": "amorphous In–Ga–Zn oxide (In:Ga:Zn = 1:1:4)", "defect": "one added Cl", "series": "Added Cl atoms in amorphous In–Ga–Zn oxide (In:Ga:Zn = 1:1:4), from site to site", "method": "Plane-wave PAW DFT in our DFT code, at the one k-point (¼, ¼, ¼) and at the film's own fixed lattice. r²SCAN found the structures, with the middle of a smooth cutoff at 330 eV in the searches and then at 540 eV. HSE06, DD-PBE0 and HISS are single points at those structures, at 510 eV. DD-PBE0 has 1/ε∞ = 0.272 of exact exchange, by the film's calculated ε∞, and HISS is a double range-separated hybrid. An even number of electrons was relaxed without spin, and then tested for a lower magnetic state in r²SCAN, but not in the hybrids. \"HSE06, relaxed\" is no single point, but has each structure converged again in HSE06. At each charge DFT relaxed starting structures about the site. Where a first round of those gave a form of the wanted sort, with an even number of electrons, a learned potential proposed more. The lowest form of that sort was taken, which needn't be the lowest in the cell. Where hops were searched, it then settled, step by step, into any lower minimum that it reaches with its charge kept, either over less than 0.2 eV or, if that minimum is no hop away, by a way no higher than its lowest hop. The film wasn't annealed about it. Only the ion Cl⁻ was searched, between the film's atoms or in the place of an O that it pushes out. The first starts lay within about 3.5 Å of the chosen O, and were followed wherever they relaxed to. A hop moves the defect by over 1.5 Å, or changes which anions are bonded to each other. It keeps its charge all the way, and in r²SCAN has a barrier back of at least 0.15 eV. Ways on which the charge leaves for a band weren't aimed at, and don't count. A move of under 2.5 Å counts only if the ion both loses a metal and gains one. Changing places with an O was hardly searched. A hop may only cross the void that it's in, and leaving that can take several times as much, so the lowest doesn't show how mobile it is. A hop's barrier is r²SCAN's highest saddle over the start, with no zero-point energy or correction for images. Where it has several, those within 0.1 eV of that one were tested too, and some lower ones, as where its prefactor is large. Its rate adds the waiting time over any of them that lengthens the wait by a quarter or more in some method. An untested one may still be the slowest. A rate is along that one way, and counts no time in any minimum but the start. A hop's end may fall further. A single hop may be undone, so these aren't the activation energies of diffusion. Climbing-image nudged elastic bands (NEBs) ran towards the likeliest neighbouring minima. A saddle was sought at each hump, and any that converged was relaxed down both sides, until saddles, or NEBs with no hump, joined the two ends, or a few rounds had run. The lowest hops found are given, with each sort of end in turn. Rates are from harmonic transition-state theory with quantum modes and no thermal expansion, times Skodje and Truhlar's tunnelling factor for a parabolic barrier. A prefactor is one saddle's rate divided by exp(−barrier/kT), so it includes the zero-point energy, which the barrier leaves out. Every method's rate has r²SCAN's prefactor, in which any other mode within 15 cm⁻¹ of zero counts as 15. The modes are the whole cell's, at the lower cutoff. Structures and charges are r²SCAN's. A way that was still unjoined after a few rounds of NEBs was dropped, unless those put it under every joined hop, in which case more were run. In, Ga and Zn count as bonded to O, F or N within 2.65, 2.35 and 2.5 Å, and to Cl within 0.35 more. Two anions are bonded within 2.1 Å, or 2.3 with Cl. A metal's count of O leaves out an added O₂. Its bond to O is broken or made if it passes that length by 0.15 Å on both sides.", "film's_making": "The film is modelled by 6 cubic, periodic and stoichiometric cells of 156 atoms, with no surface and no hydrogen of their own. A learned potential cooled each from a melt, at 10 K/ps from 1,900 to 700 K, at no pressure. 2 more of this film's cells were dropped for beginning to crystallise. r²SCAN relaxed the cells to zero pressure, though a cube keeps a shear stress of about 1 GPa, and aged them: it put a vacancy (neutral, and +2) or a proton at each O, or a hydride beside each metal atom, relaxed, undid that and relaxed again, and kept any form that was over 0.04 eV lower with no O–O or metal–metal bond. A wider search can still find lower ones. A sputtered or ALD film isn't made so, and its structure may differ.", "known_errors": "At 14 sites of seven such defects in two compositions, r²SCAN's search was repeated with about twice the starts and paths. Two, of F and Cl in an O's place, found lower starts and hadn't ended. Of the others' 14 lowest barriers, eight stayed within 0.05 eV, and six fell, by 3 to 23%, so a lower hop is often missed. Converged again in cells four times as large, in r²SCAN at the lower cutoff, 13 barriers moved by 0.06 eV (root mean square; 4% of their mean), and one of them by about 20%. Another, which moves 26 atoms, didn't converge there. At the same structures, 94 r²SCAN barriers, none of them O₂'s, differed in VASP by 0.05 eV (root mean square; 4% of their mean), and the oxide ion's by 9%. Against the RPA at the same structures, 131 barriers of F, Cl, N₂ and the oxide ion differed by 8% in r²SCAN, 4% in HSE06, 5% in DD-PBE0 and 14% in HISS (root mean squares, over their mean of 1.3 eV). These defects' prefactors weren't tested, and nor was the harmonic approximation.", "lab_check": "We know of no measured barrier or rate that is surely this defect's, so these values are unchecked.", "cell": {"atoms": "In12 Ga12 Zn48 O84", "side_Å": 12.46, "film's_density_g/cm³": 5.7}, "site": "cell 3, site 145, an O that was chosen at random, apart from its cell's others", "charges": [{"charge": "−1", "start": {"it_is": "a chloride ion", "its_anions": [{"atom": "Cl", "its_metals_(and_how_many_O_each_has)": "Zn at 2.49 Å (4 O), Zn at 2.59 Å (4 O), Zn at 2.60 Å (4 O)", "Bader_charge_e": -0.7}]}, "search": "21 relaxations at neighbouring places, 32 NEBs and 15 saddles, some of which may be the same", "hops": [{"hop": "Cl moves to another place", "its_move_Å": 2.36, "its_metals": {"kept": "Zn", "lost": "Zn2", "gained": "InZn"}, "saddles_on_the_way": 1, "film's_change": {"furthest_move": "O by 3.65 Å", "move_over_0.5_Å": "4 O, 1 Cl and 2 Zn", "bonds_broken": "2 In–O and 5 Zn–O", "bonds_made": "2 In–O and 5 Zn–O"}, "saddle": {"its_unstable_mode_moves_most": "Cl", "its_anions": [{"atom": "Cl", "its_metals_(and_how_many_O_each_has)": "Zn at 2.41 Å (4 O), Zn at 2.55 Å (4 O), In at 2.90 Å (5 O)", "Bader_charge_e": -0.68}], "atoms_within_3.5_Å_of_the_moving_Cl_xyz": "Cl 0.00 0.00 0.00; Zn -0.20 1.94 -1.43; Zn -2.50 0.09 0.49; O 2.63 -0.49 -0.37; O -2.02 1.98 0.06; In -0.63 2.11 1.90; Zn 1.74 -0.36 -2.32; Zn 2.57 0.78 1.16; O 1.13 1.11 2.51; O -2.63 -1.07 -1.06; Zn 1.89 -2.37 0.20; O -1.90 0.47 2.36; O 0.03 -1.25 -2.81; Ga -1.66 -0.60 -2.59; Zn 1.14 -0.88 2.97; O -1.51 1.22 -2.75; O 1.36 1.66 -2.66", "imaginary_wavenumber_cm⁻¹": 71}, "end": {"it_is": "a chloride ion", "its_anions": [{"atom": "Cl", "its_metals_(and_how_many_O_each_has)": "Zn at 2.24 Å (3 O), In at 2.57 Å (4 O), Zn at 2.68 Å (4 O)", "Bader_charge_e": -0.65}]}, "end_over_the_start_eV": {"r²SCAN": 0.98, "HSE06": 1.06, "DD-PBE0": 1.06, "HISS": 1.09, "HSE06, relaxed": 1.05}, "barrier_eV": {"r²SCAN": 1.6, "HSE06": 1.68, "DD-PBE0": 1.7, "HISS": 1.85, "HSE06, relaxed": 1.69}, "barrier's_range_across_methods": {"eV": 0.26, "percent_of_their_mean": 15}, "zero-point_change_eV": -0.01, "rates": {"100 °C": {"prefactor_THz": 8.1, "log10_of_the_rate_per_second": {"r²SCAN": -8.7, "HSE06": -9.8, "DD-PBE0": -10.1, "HISS": -12.1, "HSE06, relaxed": -9.9}, "range_in_decades": 3.5}, "250 °C": {"prefactor_THz": 7.7, "log10_of_the_rate_per_second": {"r²SCAN": -2.5, "HSE06": -3.3, "DD-PBE0": -3.5, "HISS": -5.0, "HSE06, relaxed": -3.4}, "range_in_decades": 2.5}, "400 °C": {"prefactor_THz": 7.6, "log10_of_the_rate_per_second": {"r²SCAN": 0.9, "HSE06": 0.3, "DD-PBE0": 0.1, "HISS": -1.0, "HSE06, relaxed": 0.2}, "range_in_decades": 1.9}}}, {"hop": "Cl moves to another place", "its_move_Å": 4.53, "its_metals": {"kept": "none", "lost": "Zn3", "gained": "Zn3"}, "saddles_on_the_way": 3, "film's_change": {"furthest_move": "Cl by 4.53 Å", "move_over_0.5_Å": "1 Cl, 5 O, 1 Ga and 2 Zn", "bonds_broken": "1 Ga–O and 6 Zn–O", "bonds_made": "1 In–O, 1 Ga–O and 4 Zn–O"}, "saddle": {"its_unstable_mode_moves_most": "O", "its_anions": [{"atom": "Cl", "its_metals_(and_how_many_O_each_has)": "Zn at 2.31 Å (3 O), Zn at 2.49 Å (4 O), Zn at 2.71 Å (4 O), Zn at 2.78 Å (4 O)", "Bader_charge_e": -0.68}], "moving_O's_metals": "Ga at 1.82 Å (4 O), Zn at 1.94 Å (4 O), Zn at 2.01 Å (5 O)", "atoms_within_3.5_Å_of_the_moving_O_xyz": "O 0.00 0.00 0.00; Ga -1.38 -0.72 0.94; Zn -0.45 1.79 -0.61; Zn 1.57 -1.03 -0.72; Zn 0.84 1.26 2.17; O 1.17 2.35 0.45; O -0.75 -0.08 2.65; O 1.44 -1.96 1.38; Cl -2.13 0.15 -1.97; O 0.54 -2.40 -1.60; O -1.44 -2.59 0.68; O 2.25 0.23 -2.09; In 2.81 1.44 -0.45; Zn -0.67 -1.47 -2.76; O -3.12 -0.17 0.90; O -1.94 2.70 0.57; O 0.29 2.48 -2.43", "imaginary_wavenumber_cm⁻¹": 34}, "end": {"it_is": "a chloride ion", "its_anions": [{"atom": "Cl", "its_metals_(and_how_many_O_each_has)": "Zn at 2.34 Å (3 O), Zn at 2.48 Å (4 O), Zn at 2.75 Å (4 O)", "Bader_charge_e": -0.68}]}, "end_over_the_start_eV": {"r²SCAN": 0.75, "HSE06": 0.76, "DD-PBE0": 0.75, "HISS": 0.72, "HSE06, relaxed": 0.76}, "barrier_eV": {"r²SCAN": 1.98, "HSE06": 2.08, "DD-PBE0": 2.09, "HISS": 2.16}, "barrier's_range_across_methods": {"eV": 0.18, "percent_of_their_mean": 9}, "zero-point_change_eV": -0.03, "rates": {"100 °C": {"prefactor_THz": 500.0, "log10_of_the_rate_per_second": {"r²SCAN": -12.0, "HSE06": -13.4, "DD-PBE0": -13.5, "HISS": -14.4}, "range_in_decades": 2.4}, "250 °C": {"prefactor_THz": 500.0, "log10_of_the_rate_per_second": {"r²SCAN": -4.4, "HSE06": -5.3, "DD-PBE0": -5.4, "HISS": -6.1}, "range_in_decades": 1.7}, "400 °C": {"prefactor_THz": 500.0, "log10_of_the_rate_per_second": {"r²SCAN": -0.1, "HSE06": -0.9, "DD-PBE0": -0.9, "HISS": -1.5}, "range_in_decades": 1.3}}, "notes": ["At the saddle, a run in relaxed HSE06 failed."]}], "barriers_of_the_other_hops_that_were_found,_in_r²SCAN_at_the_lower_cutoff_eV": [2.29]}], "note_on_the_runs": "A run of rough relaxations has up to four, with the time of all and the steps of the longest.", "run_times": ["rough r²SCAN relaxations of a search, in our DFT code, 6 runs (157 atoms): 225 to 1,225 s each on 4 vCPUs (AMD EPYC, Intel Xeon).", "rough r²SCAN bands, with their saddles and descents, in our DFT code, 32 runs (157 atoms): 237 to 11,102 s each on 4 vCPUs (AMD EPYC, Intel Xeon).", "r²SCAN saddle search and single point, in our DFT code, 2 runs (157 atoms): 198 to 570 s each on 8 vCPUs (AMD EPYC, Intel Xeon).", "single points in HSE06, DD-PBE0, HISS, with the search for lower states, in our DFT code, 3 runs (157 atoms): 601 to 870 s each on 16 vCPUs (AMD EPYC, Intel Xeon).", "HSE06 saddle search and single point, in our DFT code (157 atoms): 816 s on 16 vCPUs (Intel Xeon).", "r²SCAN relaxation and single point, in our DFT code, 2 runs (157 atoms): 164 to 230 s each on 8 vCPUs (AMD EPYC).", "HSE06 relaxation and single point, in our DFT code (157 atoms): 1,431 s on 16 vCPUs (Intel Xeon).", "the whole cell's rough r²SCAN force constants, by finite differences, in our DFT code, 3 runs (157 atoms): 8,144 to 16,162 s each on 4 vCPUs (AMD EPYC, Intel Xeon).", "single points in HSE06, DD-PBE0, HISS, with the search for lower states, in our DFT code (157 atoms): 40 s on one H100.", "HSE06 relaxation and single point, in our DFT code (157 atoms): 30 s on one H100."]}